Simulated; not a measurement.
{"property": "how strain changes a point defect's energies", "host": "silicon", "formula": "Si", "defect": "Zn on a site of Si paired with an interstitial Ni", "symbol": "Zn_Si–Ni_i", "method": "Plane-wave PAW DFT, in a supercell of 256 sites with one k-point away from Γ, Gaussian smearing of 0.01 eV and no symmetry, at 0 K and without vibrations, dispersion or spin–orbit coupling. Each charge starts from its own lowest site, structure and spin, which a search of many sites, rebonded shapes and random moves had found in r²SCAN and HSE06, without strain and with an older build. Other low shapes or spins were tried again here, and any that came lower was taken. HSE06 relaxed the atoms to 0.005 eV/Å without strain, and to 0.01 at each strain of the series. DD-r²SCAN and r²SCAN each moved the atoms again, without strain. Each method has its own lattice and elastic constants, and its cutoff's middle is 390 eV in HSE06, 570 eV in DD-r²SCAN and 570 eV in r²SCAN. DD-r²SCAN is a dielectric-dependent global hybrid on r²SCAN, whose 8.5% of exact exchange is the inverse of r²SCAN's optical permittivity. G₀W₀ gives only the slope of the host's gap, on r²SCAN's orbitals and lattice and among 6×6×6 k-points, and warned that its gap or screening isn't converged. Each relaxed cell was searched for lower electronic states, with an open shell's net spin held. A strained one starts from the unstrained structure and magnetic order, so another form may come lower under strain. Dipoles come from the stress less the perfect supercell's, averaged over the defect's own symmetry. Charged formation energies have Kumagai and Oba's correction, with r²SCAN's static permittivity and its slope in the strain. Their dipoles take the band edge's own slope, in place of the program's estimated offset.", "known_error": "Against measurements, and as a share of their mean size, HSE06 missed the volumes of 12 dopants in Si, Ge, GaAs and diamond by 20% on average, the pressure shifts of 16 levels in Si, Ge, GaAs and InP by 19%, and the traceless dipoles of 6 defects in Si and diamond by 26%, with every clear sign right. Most of those levels' shifts are largely the band's own. No other host was checked, and so no oxide or nitride.", "definitions": "Strain and stress are positive in tension. The conventional cell's a lies along x and its b in the plane of x and y, and tensors are listed as xx, yy, zz, yz, xz and xy. The elastic dipole is minus the formation energy's slope in the strain, with the atoms' chemical potentials fixed. The relaxation volume is that energy's slope in the pressure, where 1 Å³ is 6.24 meV/GPa. It's the crystal's change of volume at a fixed number of sites. An atom's listed neighbours are only its nearest, and may leave out bonds that are over about a tenth longer. A charged defect's values depend on where its electrons go, and have the Fermi level tied to the valence band's top unless they name the conduction band. Where a strain splits either edge, dipoles and slopes take its mean, while the series takes the highest valence state and the lowest conduction one. Under biaxial strain the crystal is a film on the named plane with a free face, and under uniaxial stress a bar along the named direction with free sides, both by linear elasticity. Slopes are for the printed orientation under each equivalent plane or direction. The series takes at each sign the one that lowers the energy most, as if the defect could turn. Each charge is oriented and turned by itself, so the difference of two charges' printed slopes needn't be a level's.", "notes": ["At the charge 0: Another spin lay close in the search, so the spin is uncertain."], "host_crystal": {"space_group": "Fd-3m", "a_b_c_Å": {"HSE06": [5.439, 5.439, 5.439], "DD-r²SCAN": [5.438, 5.438, 5.438], "r²SCAN": [5.444, 5.444, 5.444]}, "volume_per_atom_Å3": {"HSE06": 20.11, "DD-r²SCAN": 20.1, "r²SCAN": 20.17}, "bulk_modulus_GPa": {"HSE06": 98, "DD-r²SCAN": 99, "r²SCAN": 97}, "elastic_constants_in_HSE06_GPa": {"C11": 169, "C12": 63, "C44": 81}, "band_gap_eV": {"HSE06": 1.14, "DD-r²SCAN": 1.13, "r²SCAN": 0.77}, "gap_under_pressure_meV_per_GPa": {"HSE06": -17.8, "DD-r²SCAN": -17.0, "r²SCAN": -17.7, "G₀W₀": -15.4}, "dipole_to_add_per_unit_charge_for_the_conduction_band_in_HSE06_eV": [-1.7, -1.7, -1.7, 0.0, 0.0, 0.0]}, "states": [{"charge": 0, "net_spin_μB": 2, "structure_in_HSE06": {"point_group_within_0.04_Å": "3m", "in_words": "One Ni lies between the sites, with 1 Zn at 2.29 Å and 6 Si at 2.48 to 2.59 Å. One Zn has 1 Si at 2.27 Å, 1 Ni at 2.29 Å and 3 Si at 2.51 Å, and lies 0.32 Å from a site of Si, which in the perfect crystal has 4 neighbours at a mean 2.35 Å. The largest moments, in μB, are 0.92 on Ni, 0.14 on Zn, 0.11 on Si and 0.11 on Si.", "nearest_atoms_Å": ["Ni -0.66 -0.66 0.66", "Zn 0.66 0.66 -0.66", "Si 1.97 1.97 -1.97", "Si -0.92 1.79 0.92", "Si -0.92 -0.92 -1.79", "Si 1.79 -0.92 0.92", "Si -2.30 0.50 2.30", "Si -2.30 -2.30 -0.50", "Si 0.50 -2.30 2.30"]}, "Bader_charges_and_volumes_in_HSE06": "Ni +0.09 e and 13.1 Å³; Zn +0.18 e and 16.7 Å³", "elastic_dipole_eV": {"HSE06": [3.7, 3.7, 3.7, -2.9, -2.9, 2.9], "DD-r²SCAN": [2.8, 2.8, 2.8, -3.0, -3.0, 3.0], "r²SCAN": [2.2, 2.2, 2.2, -3.1, -3.1, 3.1]}, "relaxation_volume_Å3": {"HSE06": 6.0, "DD-r²SCAN": 4.5, "r²SCAN": 3.7}, "slopes_of_the_formation_energy": {"meV_per_%_of_biaxial_strain": {"(0 0 1), (0 1 0), (1 0 0)": {"HSE06": -46, "DD-r²SCAN": -35, "r²SCAN": -28}}, "meV_per_%_of_strain_under_uniaxial_stress": {"[1 1 0], [1 0 -1], [0 1 -1]": {"HSE06": -52, "DD-r²SCAN": -48, "r²SCAN": -46}, "[1 -1 0], [0 1 1], [1 0 1]": {"HSE06": 9, "DD-r²SCAN": 15, "r²SCAN": 20}}}}, {"charge": -1, "net_spin_μB": 1, "structure_in_HSE06": {"point_group_within_0.04_Å": "m", "in_words": "One Zn has 2 Si at 2.31 to 2.36 Å, 1 Ni at 2.38 Å and 2 Si at 2.52 Å, and lies on a site of Si, which in the perfect crystal has 4 neighbours at a mean 2.35 Å. One Ni lies between the sites, with 5 Si at 2.30 to 2.34 Å and 1 Zn at 2.38 Å. The largest moments, in μB, are 0.43 on Ni.", "nearest_atoms_Å": ["Zn 0.39 0.39 -1.05", "Ni -0.40 -0.39 1.05", "Si -0.99 -0.99 3.19", "Si 1.77 1.77 -2.30", "Si -1.03 1.77 0.51", "Si 1.77 -1.03 0.51", "Si -2.46 0.40 1.81", "Si 0.40 -2.46 1.81", "Si -1.02 -1.02 -2.29"]}, "Bader_charges_and_volumes_in_HSE06": "Zn +0.17 e and 16.4 Å³; Ni -0.20 e and 13.9 Å³", "elastic_dipole_eV": {"HSE06": [4.6, 4.6, 6.6, 0.5, 0.5, 3.1], "DD-r²SCAN": [3.6, 3.6, 5.9, 0.9, 0.9, 3.7], "r²SCAN": [3.2, 3.2, 5.5, 0.9, 0.9, 3.9]}, "relaxation_volume_Å3": {"HSE06": 8.6, "DD-r²SCAN": 7.1, "r²SCAN": 6.6}, "relaxation_volume_with_the_Fermi_level_at_the_conduction_band_Å3": {"HSE06": 11.4, "DD-r²SCAN": 9.8, "r²SCAN": 9.4}, "slopes_of_the_formation_energy": {"meV_per_%_of_biaxial_strain": {"(0 0 1)": {"HSE06": -43, "DD-r²SCAN": -29, "r²SCAN": -24}, "(0 1 0), (1 0 0)": {"HSE06": -78, "DD-r²SCAN": -69, "r²SCAN": -64}}, "meV_per_%_of_strain_under_uniaxial_stress": {"[1 1 0]": {"HSE06": -53, "DD-r²SCAN": -54, "r²SCAN": -53}, "[1 -1 0]": {"HSE06": 13, "DD-r²SCAN": 26, "r²SCAN": 31}, "[1 0 -1], [0 1 -1]": {"HSE06": -31, "DD-r²SCAN": -23, "r²SCAN": -20}, "[0 1 1], [1 0 1]": {"HSE06": -42, "DD-r²SCAN": -41, "r²SCAN": -39}}}}], "levels": [{"transition": "(0/-1)", "above_the_valence_band_eV": {"HSE06": 0.64, "DD-r²SCAN": 0.58, "r²SCAN": 0.38}, "growth_of_its_distance_from_the_valence_band_meV_per_GPa": {"HSE06": 16, "DD-r²SCAN": 16, "r²SCAN": 18}, "growth_of_its_distance_from_the_conduction_band_meV_per_GPa": {"HSE06": -34, "DD-r²SCAN": -33, "r²SCAN": -36}}], "agreement_of_the_methods": "Each of the defect's volumes and slopes has 3 methods. Of the 14 that aren't close to zero, they agree on every sign, and their range is a median 21% of the largest size. They agree on the order of the charges' volumes.", "series_in_HSE06": {"hydrostatic_pressure": {"volume_change_%": [-1.5, 0.0, 1.5], "pressure_GPa": [1.52, 0.0, -1.42], "band_gap_eV": [1.109, 1.136, 1.162], "charge_0": {"change_in_formation_energy_meV": [54, 0, -56], "mean_distance_from_Ni_to_its_1_nearest_Zn_Å": [2.297, 2.295, 2.294], "mean_distance_from_Zn_to_its_4_nearest_Si_Å": [2.435, 2.45, 2.466]}, "charge_-1": {"change_in_formation_energy_meV": [79, 0, -79], "mean_distance_from_Zn_to_its_4_nearest_Si_Å": [2.412, 2.425, 2.439], "mean_distance_from_Ni_to_its_5_nearest_Si_Å": [2.314, 2.321, 2.33]}, "(0/-1)_above_the_valence_band_eV": [0.666, 0.642, 0.618]}, "biaxial_strain_on_(0 0 1)_unless_another_is_named": {"strain_%": [-2.0, -1.0, 0.0, 1.0, 2.0], "stress_GPa": [-3.92, -1.9, 0.0, 1.8, 3.49], "volume_change_per_unit_strain": 1.26, "band_gap_eV": [0.89, 1.015, 1.136, 0.965, 0.799], "rise_of_the_valence_top_beyond_its_mean_slope_meV": [97, 46, 0, 86, 169], "what_spin–orbit_coupling_would_add_to_that_rise_meV": [0, 0, 0, -14, -16], "charge_0": {"change_in_formation_energy_meV": [70, 41, 0, -51, -113], "mean_distance_from_Ni_to_its_1_nearest_Zn_Å": [2.298, 2.297, 2.295, 2.295, 2.294], "mean_distance_from_Zn_to_its_4_nearest_Si_Å": [2.426, 2.438, 2.45, 2.463, 2.478]}, "charge_-1": {"plane": ["(0 0 1)", "(0 0 1)", null, "(0 1 0)", "(0 1 0)"], "change_in_formation_energy_meV": [-25, -6, 0, -167, -336], "mean_distance_from_Zn_to_its_4_nearest_Si_Å": [2.406, 2.415, 2.425, 2.438, 2.45], "mean_distance_from_Ni_to_its_5_nearest_Si_Å": [2.297, 2.309, 2.321, 2.326, 2.332]}, "(0/-1)_above_the_valence_band_eV": [0.546, 0.594, 0.642, 0.526, 0.419]}, "uniaxial_stress_along_[1 1 0]_unless_another_is_named": {"strain_%": [-1.0, 0.0, 1.0], "stress_GPa": [-1.76, 0.0, 1.7], "volume_change_per_unit_strain": 0.59, "band_gap_eV": [1.027, 1.136, 1.048], "rise_of_the_valence_top_beyond_its_mean_slope_meV": [74, 0, 40], "what_spin–orbit_coupling_would_add_to_that_rise_meV": [-13, 0, -5], "charge_0": {"direction": ["[1 -1 0]", null, "[1 1 0]"], "change_in_formation_energy_meV": [-15, 0, -56], "mean_distance_from_Ni_to_its_1_nearest_Zn_Å": [2.299, 2.295, 2.295], "mean_distance_from_Zn_to_its_4_nearest_Si_Å": [2.446, 2.45, 2.459]}, "charge_-1": {"direction": ["[1 -1 0]", null, "[1 1 0]"], "change_in_formation_energy_meV": [-90, 0, -94], "mean_distance_from_Zn_to_its_4_nearest_Si_Å": [2.422, 2.425, 2.432], "mean_distance_from_Ni_to_its_5_nearest_Si_Å": [2.31, 2.321, 2.321]}, "(0/-1)_above_the_valence_band_eV": [0.566, 0.642, 0.603]}}, "run_times": ["r²SCAN relaxation and search for lower states of the perfect supercell, in the DFT code (256 atoms): 229 s on 16 vCPUs (AMD EPYC).", "r²SCAN relaxation, in the DFT code (257 atoms): 297 s on 16 vCPUs (AMD EPYC 9755).", "r²SCAN relaxation, in the DFT code (257 atoms): 247 s on 8 vCPUs (AMD EPYC 9755).", "HSE06 relaxation and search for lower states of the perfect supercell, in the DFT code (256 atoms): 30 s on one H200.", "HSE06 relaxation, in the DFT code, 2 runs (257 atoms): 16 to 34 s each on one H100.", "HSE06 relaxation and search for lower states, in the DFT code, 2 runs (257 atoms): 51 to 57 s each on one H100.", "HSE06 relaxations and searches for lower states under strain of the perfect supercell, in the DFT code, 3 runs (256 atoms): 59 to 105 s each on one H100.", "HSE06 relaxations and searches for lower states under strain of the perfect supercell, in the DFT code, 2 runs (256 atoms): 61 to 65 s each on one H200.", "HSE06 relaxations and searches for lower states under strain, in the DFT code, 2 runs (257 atoms): 340 to 394 s each on one H100.", "DD-r²SCAN relaxation and search for lower states of the perfect supercell, in the DFT code (256 atoms): 62 s on one H200.", "DD-r²SCAN relaxation and search for lower states, in the DFT code, 2 runs (257 atoms): 79 to 85 s each on one H100.", "r²SCAN relaxation and search for lower states, in the DFT code, 2 runs (257 atoms): 711 to 722 s each on 16 vCPUs (AMD EPYC 9755)."]}